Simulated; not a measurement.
{"formula": "Fr2CuSb", "space_group": "Cmcm", "property": "orbital make-up of the electronic states", "method": {"name": "r²SCAN+rVV10, with Löwdin's projections of the states", "program": "our DFT code", "known_error": "In our tests on 61 crystals, our DFT code and VASP agreed within 0.05 eV on a centre and 1 point on a share nine times in ten, but another choice of orbitals often changes a share by 10 to 60% of itself, and typically moves a centre by 0.1 eV, or by 0.3 for an early metal's d and 0.7 for a metal's p."}, "notes": ["Our DFT code projects the states on free atoms' orbitals, made orthogonal by Löwdin's method, and our own script averages over energy, so counts and shares are approximate.", "A shell's centre is the mean energy of the middle 80% of its filled states, over all its element's atoms, and its marks are the means around their 10% and 90% points. Its count includes its share of the bonds, so a formally empty shell has one too.", "Energies are from the valence-band top, and states are counted down to −12 eV, or −17 for Sb 5s and Sb 5p. A shell may have gaps between its marks, so its centre is a mean and needn't be a level. Weight in a distant band can pull a mark far out, and the centre too.", "The shares of the highest filled and the lowest empty state are means over any states that are degenerate with them. Those within 0.3 eV can differ, since a flatter band nearby can outweigh that state.", "These states are calculated without spin–orbit coupling, which would split Sb 5p.", "The remaining notes are on the crystal's structure and ground state.", "Nearly all the compounds of Fr from which the hull is built are copies of like elements' compounds, so a missing competing phase is likelier than usual.", "Without spin–orbit coupling, a narrow gap in r²SCAN+rVV10 of a compound of Sb, Te, Hg or Tl can be too wide as well as too narrow."], "caution": "Some of these results are doubtful; see the notes after them.", "structure": {"cell": {"a": 11.959, "b": 7.772, "c": 7.022}, "sites": [["Fr", "8g", 0.165, 0.3231, 0.25], ["Cu", "4a", 0, 0, 0], ["Sb", "4c", 0, 0.7733, 0.25]], "relaxed_in": "r²SCAN+rVV10", "starting_structure": "a guess, made by putting other elements into a structure that a learned potential had relaxed, and scaling its cell"}, "values": {"filled_shells": {"Cu 3d": {"electrons_per_atom": 9.8, "centre_eV": -1.97, "lower_mark_eV": -2.6, "upper_mark_eV": -1.4}, "Sb 5s": {"electrons_per_atom": 1.7, "centre_eV": -8.32, "lower_mark_eV": -9.6, "upper_mark_eV": -6.1}, "Sb 5p": {"electrons_per_atom": 4.6, "centre_eV": -1.33, "lower_mark_eV": -3.0, "upper_mark_eV": -0.3}}, "shares_within_0.3_eV_of_the_valence_band_top_percent": {"Sb 5p": 66, "Cu 3d": 19, "the rest": 16}, "shares_within_0.3_eV_of_the_conduction_band_bottom_percent": {"Sb 5s": 6, "Sb 5p": 5, "Cu 3d": 3, "the rest": 86}, "shares_of_the_highest_filled_state_percent": {"Sb 5p": 66, "Cu 3d": 20, "the rest": 14}, "shares_of_the_lowest_empty_state_percent": {"Sb 5s": 24, "Cu 3d": 9, "Sb 5p": 2, "the rest": 66}}, "ground_state": {"method": "r²SCAN+rVV10", "program": "our DFT code", "energy_above_hull_meV_per_atom": 33, "magnetic_order": "none"}, "notes_on_the_results": {"notes": ["The rest of the states lies in shells that aren't named, such as most elements' outer s, or in no orbital, as between the atoms. At the conduction-band bottom it is so large that the named shells are a poor description. Most metals' empty p shells aren't projected on, so their neighbours' counts and shares take in part of that weight."]}, "run_times": {"this_property": ["Our DFT code, r²SCAN+rVV10 single point with density of states (8 atoms, 4×4×4 k-mesh, 648-point k-mesh for the density of states): 60 s on 16 vCPUs (Intel Xeon)."]}}